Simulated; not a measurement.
{"reaction": "HfCpCl3 + cyclo[OSiH2OSiH2] → Hf(OSiH2OSiH2(cyclo[CHCHCHCHCH]))Cl3", "site": "cyclo[OSiH2OSiH2] stands for a siloxane ring of two Si. The surface is silica.", "what": "Exchange, which opens the ring. It breaks Hf–C and Si–O, and makes Hf–O and Si–C.", "abbreviations": {"Cp": "cyclopentadienyl, C5H5"}, "about": "In area-selective deposition, unwanted growth often starts at a few sites or flaws of the surface that should stay bare. This is one first reaction at such a site, of a precursor, a fragment of one, an inhibitor, a co-reactant or a by-product. The second reactant is a small molecule that stands for one site of a surface, and its other groups only cap the bonds that would go on into the solid. It's free in the gas, so it lacks the solid's stiffness, crowding and neighbouring sites, and a cap that bends round and binds can set a value or a trend. Each molecule is taken as a monomer, though some dimerise, as many of Al's do. The entropies and rates are those of two free molecules, so they don't give a chance of sticking to a surface. The reaction was listed by rule, so the same pair may react faster in another way, and its molecules may never have been made. A complex may be held by a cap, and needn't be the lowest. Formulas show which atoms were joined at the start, and no multiple bonds.", "method": {"program": "PySCF 2.15.1, in Gaussian basis sets with density fitting. Elements beyond Kr have scalar-relativistic core potentials, and lighter ones no relativity.", "search": "The learned potential OrbMol-v2 searched each molecule's shapes, conformers and spins. It sought the path from random guesses with the bonds half made, and by drawing the free molecules together, and followed each saddle down on both sides. Isomers of one complex are taken to interconvert freely.", "structures": "The lowest few forms of each molecule and the lowest path's saddles were relaxed in ωB97X-D3(BJ), in def2-TZVP with def2-SVP on C and H. So were that path's intermediates, and the reactants' complex and the deepest one where the potential binds them by over 34 kJ/mol, in one whole spin. That functional also gave the harmonic vibrations (by finite differences), the dipoles, the Mayer bond orders and the Hirshfeld charges, whose free atoms are spherical, spin-restricted Hartree–Fock ones.", "energies": "Single points on those structures in def2-TZVPD, with no counterpoise correction. ωB97M-V is the main method, and each molecule has the spin that is lowest in it. Open shells are unrestricted, and so is a singlet saddle, pair's complex or molecule with a partly filled d shell, where ωB97X-D3(BJ) finds that lower. Those states were tested for stability only in that functional, from which the others start. The d⁰ molecules of Cr, Ru and Os were tested too, unless a doubt says otherwise, but are taken as open shells only where all four functionals prefer that by 8 kJ/mol or more, since exact exchange favours it. Other singlet molecules are restricted and untested. r²SCAN has no exact exchange, and usually puts barriers too low. Spin–orbit coupling is left out, but for the levels of free O, OH and halogen atoms, which are from separate first-order PBE0 runs in our DFT code.", "thermal_terms": "Ideal gases at 1 bar, of rigid rotors with unscaled harmonic vibrations, each in one conformer. The entropy of modes under about 100 cm⁻¹ is damped by Grimme's formula. All the methods share these terms.", "rates": "Transition-state theory from the free reactants over each saddle, with Eckart's tunnelling. That is in series with their meeting, as hard spheres 5 Å across, and with the products' parting, by detailed balance with such a meeting (or for a single product, with its falling apart at kT/h). They're forward rates, in the limit of high pressure, with any complex in a steady state. An error of 10 kJ/mol changes one eightfold at 300 °C. The shared entropies' error can be tenfold too, and isn't in the spread."}, "known_errors": ["Against measurements on small molecules, ωB97M-V missed three of our five marks. Its reaction enthalpies are off by 7 kJ/mol on average (8%) in 27 cases with no transition metal, which passed, and by 20 (24%) in 14 with one, which missed. Its 16 rates of abstraction are off threefold on average, which passed. Its 12 other rates are off twentyfold, and their changes between like cases by 106%, which missed. The worst are its only two of transition metals: Ti(NMe2)4 with NH3 is ten million times too slow, for no known reason, and Fe(CO)4 with H2, which changes spin, 20,000 times too fast. Its 20 activation energies are off by 7 kJ/mol (42%), which missed. In that order CCSD(T), which lacks that Ti case, is off by 6%, 16%, elevenfold, eightfold and 21%. Four more cases have no calculated rate. Nearly all the rates are of silanes and germanes, and none is of Mo, W, Ru, Rh or Ir, nor of an exchange between centres, a silylation, an addition to an oxo or a transfer of O.", "In 47 random cases with a rate, most of them small, a separate search from other random starts gave one over ten times higher in 1 (2%), by 300,000 times, and over ten times lower in 2.", "DFT refines only the potential's lowest saddle for a stage, unless that fails. ", "No site's model was checked against a measurement on a surface. So a small difference between two sites may be chance."], "molecules": {"HfCpCl3": {"spin": "singlet", "reacting_bonds": ["Hf–C 2.47 Å, order 0.37; summed over that group's 5 donor atoms, 1.82"], "charges_e": ["Hf +0.56"], "dipole_D": 4.32, "symmetry_number": 1}, "cyclo[OSiH2OSiH2]": {"spin": "singlet", "reacting_bonds": ["Si–O 1.68 Å, order 1.06"], "charges_e": ["Si +0.50"], "dipole_D": 0.0, "symmetry_number": 4}, "Hf(OSiH2OSiH2(cyclo[CHCHCHCHCH]))Cl3": {"spin": "singlet", "reacting_bonds": ["Hf–O 1.91 Å, order 1.06", "Si–C 1.89 Å, order 0.94"], "charges_e": ["Hf +0.70", "Si +0.42"], "dipole_D": 3.47, "symmetry_number": 1}}, "the_parted_bond_in_the_product": "Hf–C 3.34 Å, order 0.10; summed over that group's 5 donor atoms, 0.21", "reaction_enthalpy_at_298_K_kJ_mol": {"ωB97M-V": -45.9, "PW6B95-D3(BJ)": -39.2, "PBE0-D3(BJ)": -50.2, "r²SCAN-D4": -53.8, "range": "14.6 kJ/mol, 31% of their mean size", "signs": "agree"}, "of_which_zero_point_kJ_mol": 0.1, "reaction_entropy_at_298_K_J_mol_K": -151.3, "ωB97M-V_reaction_free_energy_at_1_bar_kJ_mol": {"100 °C": 12.0, "200 °C": 29.0, "300 °C": 46.1, "400 °C": 63.2}, "paths": [{"whole_spin": "singlet", "tries": 128, "path": "The lowest found. A lower one may exist.", "stages": [{"saddle_between": "the reactants' complex and the product, by descents on the potential, whose saddle is like this one", "imaginary_mode_cm-1": "76i", "enthalpy_over_the_free_reactants_at_298_K_kJ_mol": {"ωB97M-V": 66.0, "PW6B95-D3(BJ)": 64.2, "PBE0-D3(BJ)": 59.2, "r²SCAN-D4": 54.7, "range": "11.3 kJ/mol, 19% of their mean size", "signs": "agree"}, "of_which_zero_point_kJ_mol": 0.3, "entropy_at_298_K_J_mol_K": -184.3, "parting": ["Hf–C 2.49 Å, order 0.42; summed over that group's 5 donor atoms, 0.84", "Si–O 1.88 Å, order 0.60"], "forming": ["Hf–O 2.07 Å, order 0.61", "Si–C 2.31 Å, order 0.42"], "other_bonds_between_the_two": ["C–Si 2.52 Å, order 0.23"], "charge_on_the_first_reactants_atoms_e": 0.09, "structure_Å": "Hf 0.00 0.00 0.00; C -1.95 -1.95 -2.68; H -2.19 -2.92 -3.11; C -2.63 -1.31 -1.60; H -3.60 -1.60 -1.19; C -2.04 -0.02 -1.42; H -2.49 0.81 -0.86; C -1.00 0.11 -2.39; H -0.41 1.01 -2.58; C -0.92 -1.09 -3.12; H -0.19 -1.31 -3.91; Cl -0.74 -0.20 2.20; Cl -0.03 2.36 -0.20; Cl 2.32 -0.36 -0.23; O -0.20 -2.03 -0.38; Si 0.79 -3.37 -0.53; H 1.62 -3.59 0.67; H 1.59 -3.33 -1.77; O -0.55 -4.31 -0.62; Si -1.73 -3.11 -0.46; H -2.17 -2.75 0.90; H -2.87 -3.85 -1.07"}], "lowest_complexes_found": [{"what": "the reactants' complex", "enthalpy_over_the_free_reactants_at_298_K_kJ_mol": {"ωB97M-V": -75.9, "PW6B95-D3(BJ)": -76.4, "PBE0-D3(BJ)": -69.9, "r²SCAN-D4": -65.0, "range": "11.4 kJ/mol, 16% of their mean size", "signs": "agree"}, "entropy_at_298_K_J_mol_K": -180.5, "parting": ["Hf–C 2.47 Å, order 0.39; summed over that group's 5 donor atoms, 1.90", "Si–O 1.71 Å, order 0.83"], "forming": ["Hf–O 2.18 Å, order 0.40", "Si–C 3.99 Å, order 0.00"], "other_bonds_between_the_two": ["Cl–Si 2.97 Å, order 0.17", "Cl–Si 2.96 Å, order 0.17"], "charge_on_the_first_reactants_atoms_e": -0.05}]}], "rates": {"°C": [100, 200, 300, 400], "log10_rate_constant_cm3_per_molecule_and_s": {"ωB97M-V": [-25.3, -23.3, -21.9, -20.8], "PW6B95-D3(BJ)": [-25.1, -23.1, -21.7, -20.7], "PBE0-D3(BJ)": [-24.4, -22.5, -21.2, -20.3], "r²SCAN-D4": [-23.8, -22.0, -20.8, -20.0], "range": [1.5, 1.3, 1.1, 0.8]}, "ωB97M-V_log10_chance_per_collision": [-15.8, -13.7, -12.4, -11.4], "ωB97M-V_limited_at_300_°C_by": "a saddle", "ωB97M-V_tunnelling_factor_at_the_highest_saddle": [1.0, 1.0, 1.0, 1.0]}, "run_times": ["search over shapes, conformers and spins, with the learned potential OrbMol-v2, 3 runs (8 to 22 atoms): 16 to 79 s each on 4 vCPUs (AMD EPYC, Intel Xeon).", "ωB97X-D3(BJ) relaxations and vibrations, and single points in four functionals, in PySCF, 2 runs (8 to 14 atoms): 87 to 1,043 s each on 8 vCPUs (AMD EPYC).", "ωB97X-D3(BJ) relaxations and vibrations, and single points in four functionals, in PySCF (22 atoms): 3,730 s on 16 vCPUs (AMD EPYC).", "search for a reaction's path, with the learned potential OrbMol-v2, 2 runs (22 atoms): 1,130 to 1,227 s each on 16 vCPUs (AMD EPYC).", "ωB97X-D3(BJ) saddle search and vibrations, and single points in four functionals, in PySCF (22 atoms): 2,847 s on 16 vCPUs (AMD EPYC).", "ωB97X-D3(BJ) relaxation of a complex, its vibrations, and single points in four functionals, in PySCF (22 atoms): 6,897 s on 16 vCPUs (Intel Xeon)."]}